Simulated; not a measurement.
{"formula": "Y4SiTe3", "space_group": "P2/c", "property": "Bader charges", "method": {"name": "r²SCAN+rVV10, with Bader's analysis of the density", "program": "our DFT code", "known_error": "In our tests on over 100 crystals, our DFT code's and VASP's mean charges of an element differed by 0.01 e in the median, and by about 0.3 e at most, in perchlorates, where our DFT code's match a calculation with all the electrons."}, "notes": ["Sites are numbered by element in the order of the structure's list, and are given only where an element's atoms differ by 0.05 e or more.", "A Bader charge is not an oxidation state: in a salt it's usually smaller, and in an alloy it also counts how the atoms share the space.", "Our own script averages the atoms' charges, and gives any maximum of the density on a bond between two like atoms of a non-metal or metalloid to those atoms.", "Electrons between the atoms, as in an electride, count as an atom's unless the density has a maximum there.", "The values leave out spin–orbit coupling."], "caution": "The crystal's structure or ground state is in some doubt; see the notes after the results.", "values": {"mean_charges_e": {"Y": 1.68, "Si": -2.3, "Te": -1.47}, "charges_of_unlike_sites_e": {"Te1": -1.5, "Te2": -1.43, "Te3": -1.48}, "mean_basin_volumes_Å3": {"Y": 16.9, "Si": 35.7, "Te": 40.7}}, "structure": {"cell": {"a": 7.512, "b": 8.618, "c": 7.384, "beta": 109.3}, "sites": [["Y", "4g", 0.2211, 0.1121, 0.0006], ["Y", "4g", 0.2322, 0.3498, 0.4795], ["Si", "2e", 0, 0.121, 0.25], ["Te", "2e", 0, 0.6202, 0.25], ["Te", "2f", 0.5, 0.3807, 0.25], ["Te", "2f", 0.5, 0.8765, 0.25]], "relaxed_in": "r²SCAN+rVV10", "starting_structure": "a guess, made by putting other elements into another crystal's structure, and relaxing or resizing it with learned potentials"}, "ground_state": {"method": "r²SCAN+rVV10", "program": "our DFT code", "energy_above_hull_meV_per_atom": 1, "magnetic_order": "none"}, "notes_on_the_results": {"notes": ["The remaining notes are on the crystal's structure and ground state.", "Learned potentials relaxed some other structures of this formula and put them higher, and DFT didn't calculate them, so one may still be lower."]}, "run_times": {"this_property": ["Our DFT code, r²SCAN+rVV10 single point with Bader charges (16 atoms, 192 k-points): 47 s on 16 vCPUs (Intel Xeon)."]}}